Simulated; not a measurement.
{"formula": "La6ZnGe2S14", "space_group": "P3", "property": "dielectric response", "method": {"name": "r²SCAN perturbation theory, at 0 K", "program": "dft", "known_error": "In our tests against measurements, in r²SCAN, electronic permittivities of main-group and closed-shell compounds were typically 4% too high (65 crystals), and static ones from 20 to 40 were 16% off (20, mostly measured at room temperature)."}, "notes": ["The indices and the reflectance, at normal incidence, hold well below the gap and above the vibrations, and the polarisability is by Clausius and Mossotti's relation. A single permittivity is a mean over directions, and the single index and the reflectance follow from the mean electronic permittivity. The principal indices are listed lowest first, and the birefringence is their spread.", "Tensors have x along a and y in the plane of a and b, and a Born tensor is that of the atom at its site's listed position, with a row for each direction of the field. An element's sites are numbered in the structure's order.", "The listed frequencies are harmonic, at Γ and transverse, with each degenerate set given once. Stability away from Γ wasn't calculated.", "The static permittivity is for a cell that keeps its shape, so it leaves out any part from a piezoelectric strain.", "The remaining notes are on the crystal's structure and ground state.", "The gap in r²SCAN is typically 20 to 30% too narrow, by our tests."], "structure": {"cell": {"a": 10.365, "c": 5.853}, "sites": [["La", "3d", 0.125, 0.3547, 0], ["La", "3d", 0.357, 0.2301, 0.4952], ["Zn", "1a", 0, 0, 0.7433], ["Ge", "1b", "1/3", "2/3", 0.4188], ["Ge", "1c", "2/3", "1/3", 0.91], ["S", "1b", "1/3", "2/3", 0.7905], ["S", "1c", "2/3", "1/3", 0.2827], ["S", "3d", 0.0868, 0.2418, 0.5277], ["S", "3d", 0.1082, 0.5868, 0.2696], ["S", "3d", 0.2442, 0.159, 1.0015], ["S", "3d", 0.522, 0.1077, 0.7632]], "relaxed_in": "r²SCAN", "starting_structure": "a guess, made by putting other elements into another crystal's structure, and relaxing or resizing it with learned potentials"}, "values": {"static_permittivity": 20.9, "electronic_permittivity": 6.53, "ionic_permittivity": 14.4, "refractive_index": 2.56, "principal_refractive_indices": [2.553, 2.553, 2.562], "birefringence": 0.01, "reflectance_below_the_gap": 0.191, "electronic_polarisability_Å3_per_formula_unit": 84.3, "static_permittivity_tensor": [[16.3, 0, 0], [0, 16.3, 0], [0, 0, 30.2]], "electronic_permittivity_tensor": [[6.52, 0, 0], [0, 6.52, 0], [0, 0, 6.57]], "born_charges_e": [{"site": "La1", "mean": 4.21, "tensor": [[3.81, -0.16, 0.36], [-0.02, 4.93, 0.63], [0.21, 0.36, 3.89]]}, {"site": "La2", "mean": 4.23, "tensor": [[4.56, 0.52, 0.59], [0.62, 4.09, -0.09], [-0.05, -0.34, 4.03]]}, {"site": "Zn", "mean": 2.42, "tensor": [[2.47, -0.05, 0], [0.05, 2.47, 0], [0, 0, 2.34]]}, {"site": "Ge1", "mean": 2.94, "tensor": [[2.75, 0.19, 0], [-0.19, 2.75, 0], [0, 0, 3.31]]}, {"site": "Ge2", "mean": 2.92, "tensor": [[2.71, 0.2, 0], [-0.2, 2.71, 0], [0, 0, 3.32]]}, {"site": "S1", "mean": -2.08, "tensor": [[-1.88, -0.03, 0], [0.03, -1.88, 0], [0, 0, -2.49]]}, {"site": "S2", "mean": -2.14, "tensor": [[-1.9, -0.05, 0], [0.05, -1.9, 0], [0, 0, -2.64]]}, {"site": "S3", "mean": -2.65, "tensor": [[-3.22, -0.17, 0.01], [-0.26, -1.94, 0.23], [-0.07, 0.23, -2.79]]}, {"site": "S4", "mean": -2.24, "tensor": [[-2.68, 0.17, 0.13], [0.25, -2.25, -0.2], [0.19, -0.16, -1.78]]}, {"site": "S5", "mean": -2.75, "tensor": [[-2.54, 0.81, -0.28], [0.63, -2.76, -0.35], [-0.37, -0.25, -2.95]]}, {"site": "S6", "mean": -2.15, "tensor": [[-2.45, -0.32, 0.25], [-0.2, -2.32, 0], [0.23, 0.1, -1.69]]}], "infrared_active_frequencies_cm-1": [33, 52, 63, 77, 83, 85, 89, 98, 104, 113, 115, 117, 128, 133, 136, 143, 145, 159, 160, 167, 172, 180, 187, 189, 197, 206, 208, 214, 218, 233, 246, 249, 253, 258, 259, 272, 289, 301, 363, 364, 370, 385, 422, 426], "permittivity_that_each_adds": [3.15, 0.51, 0.41, 0.12, 0.1, 0.13, 0.13, 0.02, 0.02, 0.65, 0.3, 0.02, 1.11, 0.51, 2.0, 0.69, 0.05, 0.02, 0.1, 1.24, 0.51, 0.06, 0.01, 0.01, 0.02, 0.03, 0.04, 0.01, 0.39, 0.18, 0.06, 0.08, 1.19, 0.05, 0.01, 0.0, 0.01, 0.14, 0.0, 0.0, 0.23, 0.0, 0.07, 0.03], "other_optical_frequencies_cm-1": [], "highest_polar_longitudinal_frequency_cm-1": 436}, "ground_state": {"method": "r²SCAN", "program": "dft", "energy_above_hull_meV_per_atom": 0, "magnetic_order": "none"}, "notes_on_the_results": {"notes": ["Of the 14.4 that the ions add to the mean permittivity, 3.15 comes from the vibration at 33 cm⁻¹ (kinetic energy 78% Zn and 17% La), 2.00 from that at 136 cm⁻¹ (52% La and 42% S) and 1.24 from that at 167 cm⁻¹ (87% S). The polar vibrations' mean frequency, weighted by what each adds and taken over inverse squares, is 62 cm⁻¹.", "The lowest optical vibration's kinetic energy is 78% Zn and 17% La, and the highest one's 71% S and 29% Ge."]}, "run_times": {"this_property": ["r²SCAN DFPT Γ-point phonons, permittivity and Born charges with their ground state (23 atoms, 36 k-points, further k-points of its own for the field's response): 3.3 min on 16 vCPUs (Intel Xeon).", "r²SCAN DFPT Γ-point phonons with their ground state (23 atoms, 144 k-points): 10 min on 16 vCPUs (Intel Xeon).", "Together these used 3.5 vCPU-hours."]}}